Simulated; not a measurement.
{"formula": "Na3RuO5", "space_group": "P3_121", "property": "orbital make-up of the electronic states", "method": {"name": "r²SCAN, with Löwdin's projections of the states", "program": "our DFT code", "known_error": "In our tests on 61 crystals, our DFT code and VASP agreed within 0.05 eV on a centre and 1 point on a share nine times in ten, but another choice of orbitals often changes a share by 10 to 60% of itself, and typically moves a centre by 0.1 eV, or by 0.3 for an early metal's d and 0.7 for a metal's p."}, "notes": ["Our DFT code projects the states on free atoms' orbitals, made orthogonal by Löwdin's method, and our own script averages over energy, so counts and shares are approximate.", "A shell's centre is the mean energy of the middle 80% of its filled states, over all its element's atoms, and its marks are the means around their 10% and 90% points. Its count includes its share of the bonds, so a formally empty shell has one too.", "What a shell has below the lowest energy that is counted, as in the 2s bands of N, O and F, is left out, so its count can be short.", "Energies are from the valence-band top, and states are counted down to −12 eV. A shell may have gaps between its marks, so its centre is a mean and needn't be a level. Weight in a distant band can pull a mark far out, and the centre too.", "The shares of the highest filled and the lowest empty state are means over any states that are degenerate with them. Those within 0.3 eV can differ, since a flatter band nearby can outweigh that state.", "The rest of the states lies in shells that aren't named, such as most elements' outer s, or in no orbital, as between the atoms. Most metals' empty p shells aren't projected on, so their neighbours' counts and shares take in part of that weight.", "The remaining notes are on the crystal's structure and ground state.", "r²SCAN can choose the wrong magnetic order, or give one to a crystal that really has none."], "caution": "The crystal's structure or ground state is in some doubt; see the notes after the results.", "values": {"filled_shells": {"Ru 4d": {"electrons_per_atom": 5.2, "centre_eV": -6.01, "lower_mark_eV": -6.5, "upper_mark_eV": -2.8}, "O 2p": {"electrons_per_atom": 4.9, "centre_eV": -2.94, "lower_mark_eV": -6.1, "upper_mark_eV": -1.0}}, "shares_within_0.3_eV_of_the_valence_band_top_percent": {"O 2p": 57, "Ru 4d": 39, "the rest": 5}, "shares_within_0.3_eV_of_the_conduction_band_bottom_percent": {"O 2p": 54, "Ru 4d": 41, "the rest": 5}, "shares_of_the_highest_filled_state_percent": {"O 2p": 58, "Ru 4d": 38, "the rest": 4}, "shares_of_the_lowest_empty_state_percent": {"O 2p": 56, "Ru 4d": 38, "the rest": 6}}, "structure": {"cell": {"a": 5.485, "c": 13.36}, "sites": [["Na", "3a", 0.2701, 0, "1/3"], ["Na", "6c", 0.095, 0.3842, 0.919], ["Ru", "3b", 0.3913, 0, "5/6"], ["O", "3b", 0.7092, 0, "5/6"], ["O", "6c", 0.1665, 0.8373, 0.9408], ["O", "6c", 0.1683, 0.6622, 0.7693]], "relaxed_in": "r²SCAN", "starting_structure": "a guess, made by putting other elements into another crystal's structure, and relaxing or resizing it with learned potentials"}, "ground_state": {"method": "r²SCAN", "program": "our DFT code", "energy_above_hull_meV_per_atom": 20, "magnetic_order": "antiferromagnetic"}, "notes_on_the_results": {"notes": ["The remaining notes are on the crystal's structure and ground state.", "Without a U, the gap in r²SCAN of a compound with moments on an open d shell can be several times too narrow.", "The ground state leaves out spin–orbit coupling, which is strong on Ru, and can change or remove the moments, and with them the order and any gap."]}, "run_times": {"this_property": ["Our DFT code, r²SCAN single point with density of states (54 atoms, 108 k-points, 432-point k-mesh for the density of states, spin-polarised): 7.9 min on 16 vCPUs (Intel Xeon)."]}}